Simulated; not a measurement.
{"formula": "HfAgZn2", "space_group": "Cmcm", "property": "plasma frequency and Fermi velocity", "method": {"name": "r²SCAN", "program": "The DFT code and BoltzTraP2 26.3.1", "known_error": "In our tests on 28 metals, its plasma frequencies missed the measured ones by 13% in the median and were mostly too high, most of all in the magnets Fe and FeSn, at 1.7 and 2.6 times the measured."}, "notes": ["BoltzTraP2 interpolated the bands from 701 irreducible k-points. The sums over the Fermi surface are at 300 K, without spin–orbit coupling. The plasma frequency is Drude's, unscreened. All electrons are taken to have one mean free path λ, which isn't calculated. Correlations that make electrons heavier are left out."], "structure": {"cell": {"a": 4.286, "b": 9.923, "c": 6.281}, "sites": [["Hf", "4c", 0, 0.0816, 0.25], ["Ag", "4c", 0, 0.7945, 0.25], ["Zn", "8f", 0, 0.3811, 0.0514]], "relaxed_in": "r²SCAN", "starting_structure": "a guess, made by putting other elements into a known structure and scaling its cell"}, "values": {"plasma_frequency_eV": 4.02, "rms_fermi_velocity_1e5_m_per_s": 4.41, "resistivity_times_mean_free_path_1e-16_ohm_m2": 14.8, "lowest_plasma_frequency_eV": 3.55, "highest_plasma_frequency_eV": 4.47, "resistivity_times_mean_free_path_along_best_axis_1e-16_ohm_m2": 12.5, "resistivity_times_mean_free_path_along_worst_axis_1e-16_ohm_m2": 16.5}, "ground_state": {"method": "r²SCAN", "program": "dft", "energy_above_hull_meV_per_atom": 127, "magnetic_order": "none"}, "notes_on_the_results": {"notes": ["The plasma frequency is 4.47 eV along a, 3.98 along b and 3.55 along c, with a root mean square of 4.02. On their own k-mesh, these sums have 0.53 states per eV and atom at the Fermi level.", "The resistivity times λ is 12.5 × 10⁻¹⁶ Ω m² along a, 16.3 along c and 16.5 along b, with a harmonic mean of 14.8."]}, "run_times": {"this_property": ["r²SCAN single point with band energies (8 atoms, 320 k-points, bands at 108 k-points): 15 s on 4 vCPUs (AMD EPYC).", "r²SCAN single point with band energies, 4 runs (8 atoms, 320 k-points): from 12 s (bands at 261 k-points) to 16 s (bands at 320 k-points) on 16 vCPUs (AMD EPYC), summing to 56 s.", "BoltzTraP2, band interpolation and Boltzmann transport, 3 runs (8 atoms, 7 bands): from 6 s (108 irreducible k-points) to 8 s (701 irreducible k-points) on 4 vCPUs (AMD EPYC), summing to 20 s.", "Together these used 17 vCPU-minutes."]}}